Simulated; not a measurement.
{"reaction": "RhF6 + BH3 → RhHF5 + BH2F", "what": "Exchange of ligands in the gas: F on Rh changes places with H on the B of BH3.", "about": "One reaction of two uncharged molecules in the gas. The first is a precursor for atomic layer or chemical vapour deposition, a fragment of one or the product of its earlier exchanges, and the other a co-reactant, etchant, by-product or radical that it may meet. Such reactions run where doses overlap, and are only analogues of those on a surface. The reaction was listed by rule, so the same pair may react faster in another way, and its molecules may never have been made. Each is taken as a monomer, though some, such as BH3 and many of Al's, dimerise. Formulas show which atoms are joined, and no multiple bonds.", "method": {"program": "PySCF 2.15.1, in Gaussian basis sets with density fitting. Elements beyond Kr have scalar-relativistic core potentials, and lighter ones no relativity.", "search": "The learned potential OrbMol-v2 searched each molecule's shapes, conformers and spins. It sought the path from random guesses with the bonds half made, and by drawing the free molecules together, and followed each saddle down on both sides. Isomers of one complex are taken to interconvert freely.", "structures": "The lowest few forms of each molecule and the lowest path's saddles were relaxed in ωB97X-D3(BJ), in def2-TZVP with def2-SVP on C and H. So were that path's intermediates, and the reactants' complex and the deepest one where the potential binds them by over 34 kJ/mol, in one whole spin. That functional also gave the harmonic vibrations (by finite differences), the dipoles, the Mayer bond orders and the Hirshfeld charges, whose free atoms are spherical, spin-restricted Hartree–Fock ones.", "energies": "Single points on those structures in def2-TZVPD, with no counterpoise correction. ωB97M-V is the main method, and each molecule has the spin that is lowest in it. Open shells are unrestricted, and so is a singlet saddle, pair's complex or molecule with a partly filled d shell, where ωB97X-D3(BJ) finds that lower. Those states were tested for stability only in that functional, from which the others start. The d⁰ molecules of Cr, Ru and Os were tested too, unless a doubt says otherwise, but are taken as open shells only where all four functionals prefer that by 8 kJ/mol or more, since exact exchange favours it. Other singlet molecules are restricted and untested. r²SCAN has no exact exchange, and usually puts barriers too low. Spin–orbit coupling is left out, but for the levels of free O, OH and halogen atoms, which are from separate first-order PBE0 runs in our DFT code.", "CCSD(T)": "On restricted Hartree–Fock orbitals with a frozen core, in def2-TZVPP, plus MP2's change on going to def2-QZVPP. It isn't extrapolated to a complete basis. Transition metals' outer s and p shells, and the d shells of Ga to Br and In to I, are correlated in these valence bases with no counterpoise correction, which overbinds their saddles and complexes (by up to 26 kJ/mol, or 39%, in a few tests in MP2).", "thermal_terms": "Ideal gases at 1 bar, of rigid rotors with unscaled harmonic vibrations, each in one conformer. The entropy of modes under about 100 cm⁻¹ is damped by Grimme's formula. All the methods share these terms."}, "known_errors": ["Against measurements on small molecules, ωB97M-V missed three of our five marks. Its reaction enthalpies are off by 7 kJ/mol on average (8%) in 27 cases with no transition metal, which passed, and by 20 (24%) in 14 with one, which missed. Its 16 rates of abstraction are off threefold on average, which passed. Its 12 other rates are off twentyfold, and their changes between like cases by 106%, which missed. The worst are its only two of transition metals: Ti(NMe2)4 with NH3 is ten million times too slow, for no known reason, and Fe(CO)4 with H2, which changes spin, 20,000 times too fast. Its 20 activation energies are off by 7 kJ/mol (42%), which missed. In that order CCSD(T), which lacks that Ti case, is off by 6%, 16%, elevenfold, eightfold and 21%. Four more cases have no calculated rate. Nearly all the rates are of silanes and germanes, and none is of Mo, W, Ru, Rh or Ir, nor of an exchange between centres, a silylation, an addition to an oxo or a transfer of O.", "In 47 random cases with a rate, most of them small, a separate search from other random starts gave one over ten times higher in 1 (2%), by 300,000 times, and over ten times lower in 2.", "DFT refines only the potential's lowest saddle for a stage, unless that fails. "], "molecules": {"RhF6": {"spin": "quartet", "reacting_bonds": ["Rh–F 1.81 Å, order 0.90"], "charges_e": ["Rh +1.05"], "dipole_D": 0.0, "symmetry_number": 24}, "BH3": {"spin": "singlet", "reacting_bonds": ["B–H 1.20 Å, order 0.98"], "charges_e": ["B +0.18"], "dipole_D": 0.0, "symmetry_number": 6}, "RhHF5": {"spin": "quartet", "other_spins_over_it_kJ_mol": {"doublet, as one determinant that mixes spins (⟨S²⟩ is 1.76 in ωB97M-V), so the pure spin's gap can be far from this": {"ωB97M-V": 28.7, "PW6B95-D3(BJ)": 49.9, "PBE0-D3(BJ)": 57.0, "r²SCAN-D4": 146.2}}, "reacting_bonds": ["Rh–H 1.55 Å, order 0.82"], "charges_e": ["Rh +0.92"], "dipole_D": 2.24, "symmetry_number": 1}, "BH2F": {"spin": "singlet", "reacting_bonds": ["B–F 1.32 Å, order 1.21"], "charges_e": ["B +0.26"], "dipole_D": 0.79, "symmetry_number": 2}}, "reaction_enthalpy_at_298_K_kJ_mol": {"ωB97M-V": -222.8, "PW6B95-D3(BJ)": -213.4, "PBE0-D3(BJ)": -205.4, "r²SCAN-D4": -169.3, "CCSD(T)": -192.9, "range": "53.5 kJ/mol, 27% of their mean size", "signs": "agree"}, "of_which_zero_point_kJ_mol": 1.7, "reaction_entropy_at_298_K_J_mol_K": 55.7, "ωB97M-V_reaction_free_energy_at_1_bar_kJ_mol": {"100 °C": -243.3, "200 °C": -248.3, "300 °C": -253.2, "400 °C": -258.0}, "paths": [{"whole_spin": "quartet", "tries": 240, "path": "None was found, which doesn't show that the reaction is slow.", "lowest_complexes_found": [{"what": "the reactants' complex", "enthalpy_over_the_free_reactants_at_298_K_kJ_mol": {"ωB97M-V": -234.9, "PW6B95-D3(BJ)": -215.4, "PBE0-D3(BJ)": -208.2, "r²SCAN-D4": -149.8, "range": "85.1 kJ/mol, 42% of their mean size", "signs": "agree"}, "entropy_at_298_K_J_mol_K": -99.2, "parting": ["Rh–F 2.14 Å, order 0.26", "B–H 1.28 Å, order 0.67"], "forming": ["Rh–H 3.24 Å, order 0.00", "B–F 1.40 Å, order 0.80"], "charge_on_the_first_reactants_atoms_e": -0.26, "spin_on_them": 2.08}]}], "doubts": ["Some of these results are doubtful; see the notes after them."], "notes_on_the_results": {"doubts": ["CCSD(T) is unsure for RhHF5, whose T1 diagnostic is 0.085.", "In ωB97X-D3(BJ) RhHF5 has a doublet form at least 350 kJ/mol lower, in which a new F–H bond has formed and a ligand has left the Rh, so it may not last."]}, "run_times": ["search over shapes, conformers and spins, with the learned potential OrbMol-v2, 4 runs (4 to 7 atoms): 12 to 31 s each on 4 vCPUs (AMD EPYC, Intel Xeon).", "ωB97X-D3(BJ) relaxations and vibrations, and single points in four functionals, in PySCF, 2 runs (7 atoms): 6,149 to 8,030 s each on 16 vCPUs (AMD EPYC).", "ωB97X-D3(BJ) relaxations and vibrations, and single points in four functionals, in PySCF, 2 runs (4 atoms): 14 to 30 s each on 4 vCPUs (AMD EPYC).", "search for a reaction's path, with the learned potential OrbMol-v2, 2 runs (11 atoms): 247 to 393 s each on 16 vCPUs (AMD EPYC).", "ωB97X-D3(BJ) relaxation of a complex, its vibrations, and single points in four functionals, in PySCF (11 atoms): 4,415 s on 8 vCPUs (AMD EPYC).", "CCSD(T) in a triple-zeta basis, and MP2 in that and a quadruple-zeta one, in PySCF, 2 runs (7 atoms): 4,445 to 5,362 s each on 16 vCPUs (AMD EPYC).", "CCSD(T) in a triple-zeta basis, and MP2 in that and a quadruple-zeta one, in PySCF, 2 runs (4 atoms): 5 to 11 s each on 4 vCPUs (AMD EPYC)."]}